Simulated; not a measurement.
{"formula": "FrSbCl6", "space_group": "C2/c", "property": "Bader charges", "method": {"name": "r²SCAN+rVV10, with Bader's analysis of the density", "program": "our DFT code", "known_error": "In our tests on over 100 crystals, our DFT code's and VASP's mean charges of an element differed by 0.01 e in the median, and by about 0.3 e at most, in perchlorates, where our DFT code's match a calculation with all the electrons."}, "notes": ["A Bader charge is not an oxidation state: in a salt it's usually smaller, and in an alloy it also counts how the atoms share the space.", "Our own script averages the atoms' charges, and gives any maximum of the density on a bond between two like atoms of a non-metal or metalloid to those atoms.", "The values leave out spin–orbit coupling.", "The remaining notes are on the crystal's structure and ground state.", "Rough estimates, from structures that learned potentials relaxed, put some other structures of this formula higher, and DFT didn't calculate them.", "Nearly all the compounds of Fr from which the hull is built are copies of like elements' compounds, so a missing competing phase is likelier than usual.", "The gap of a halide in r²SCAN+rVV10 is typically 25 to 35% too narrow, by our tests."], "structure": {"cell": {"a": 12.283, "b": 6.411, "c": 12.39, "beta": 102.4}, "sites": [["Fr", "4e", 0, 0.1216, 0.25], ["Sb", "4c", 0.25, 0.25, 0], ["Cl", "8f", 0.0761, 0.3785, 0.8944], ["Cl", "8f", 0.1566, 0.0554, 0.543], ["Cl", "8f", 0.215, 0.4207, 0.1611]], "relaxed_in": "r²SCAN+rVV10", "starting_structure": "a guess, made by putting other elements into another crystal's structure, with its cell estimated from like compounds, by learned potentials and a fit to DFT's volumes"}, "values": {"mean_charges_e": {"Fr": 0.9, "Sb": 2.36, "Cl": -0.54}, "mean_basin_volumes_Å3": {"Fr": 40.5, "Sb": 12.2, "Cl": 30.9}}, "ground_state": {"method": "r²SCAN+rVV10", "program": "our DFT code", "energy_above_hull_meV_per_atom": 0, "magnetic_order": "none"}, "run_times": {"this_property": ["Our DFT code, r²SCAN+rVV10 single point with Bader charges (16 atoms, 80 k-points): 29 s on 16 vCPUs (Intel Xeon)."]}}